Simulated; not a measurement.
{"material": "P-43m Cu₃NbS₄(110) on P-4m2 Si₃Ge(112) [diamond structure (110)]", "family": "junctions of semiconductors and insulators", "design": {"substrate": "Si3Ge", "film": "Cu3NbS4", "fit": 1}, "method": "One abrupt interface between two stoichiometric slabs in vacuum, at 0 K, with the film strained to the substrate. Indices are on the axes of each space group's standard setting. Each crystal was relaxed beforehand in r²SCAN+rVV10 in VASP. The learned potential PET-MAD ranked its faces and endings, and with D3 chose the arrangement, and but for magnetic metals and some other magnets set the film's thinning and inner displacements and each slab's far face, which DFT holds as they are. r²SCAN+rVV10 in our DFT code (PAW, 480 eV, dipole correction) relaxed up to 6 Å on each side of the interface, and the same atoms of each slab alone, for up to three pairs of endings. The values are those of the pair with the highest work of separation less the cost of its two cuts, which is the potential's less what the bare slabs gain in DFT. That pair's bare film is then compared, by its shape, with a table, made once beforehand, of the substrates that this library's calculations relaxed for the same cut of its face. Here the most like of them lies clearly above the lowest in a cell that tiles this one, of those with no more paired anions. So the film is also started from that lowest slab, strained to fit, and relaxed and run in the same way as the search's. It ends 0.21 J/m² lower, so the work of separation, the film's bare levels and the dipole are that film's. The field that carries the film's band edges to the interface in the joined cell is still fitted with the search's own film. Band edges are those of the unstrained bulk crystals in HSE06, plus any spin–orbit shift, lined up by the atoms' potentials in each slab's middle, and followed to the interface along any field there. The spin–orbit shifts of Si₃Ge and Cu₃NbS₄ are from r²SCAN in VASP.", "check_against_measurements": {"summary": "The valence offsets were compared with published measurements on 103 pairs, whatever face was measured, and the conduction offsets on 40, many of them derived from measured gaps. They were 0.91 and 0.93 eV off (root mean square). Half of the valence offsets were within 0.38 eV, but 19 missed by over 1 eV, and the worst by 3.9 eV. Sorted afterwards, those with a face that is said to be made neutral by a partly filled plane, or with a warning of a field, did no better than predicting no change, and those with a gap of over 6 eV were about 1.2 eV off. The work and the dipole are unchecked. About a fifth of the library was added after this comparison: most of its magnets, ordered alloys and semimetals, every crystal of over 24 atoms, and those with Pr, Nd or a noble gas.", "properties": {"valence offset": {"bar": "missed, with a mean error in a change of 0.92 eV, against a bar of 0.35 and 1.76 for predicting no change", "least_change_taken_as_resolved": "0.95 eV"}, "conduction offset": {"bar": "missed, with a mean error in a change of 0.70 eV, against a bar of 0.35 and 1.42 for predicting no change", "least_change_taken_as_resolved": "0.95 eV"}}}, "warnings": ["Si₃Ge is a small ordered cell, which stands for a crystal whose mixed atoms are usually disordered. Its gap and band edges may differ from a random one's by a few tenths of an eV.", "Nothing tests how far the two crystals would react in time, or whether this interface could be grown. Other faces, endings or oxygen contents can give very different values."], "caution": "Some of these results are doubtful; see the notes after them.", "substrate": {"formula": "Si3Ge", "space_group": "P-4m2", "lattice_lengths_A": [3.868, 3.868, 5.496], "face": "(112)", "cells_in_the_ending": 1, "outer_planes_before_relaxing": "Si₃Ge, Si₃Ge at 2.0 Å", "on_the_relaxed_bare_face": "each element's outermost atom lies at a depth of 0.0 Å for Ge and 0.3 Å for Si", "hse06_gap_eV": 0.82, "r2scan_rvv10_gap_without_spin_orbit_coupling_eV": 0.47, "spin_orbit_coupling_included": true, "bare_ionisation_energy_eV": 5.23, "bare_electron_affinity_eV": 4.41}, "film": {"formula": "Cu3NbS4", "space_group": "P-43m", "lattice_lengths_A": [5.448, 5.448, 5.448], "face": "(110)", "cells_in_the_ending": 1, "outer_planes_before_relaxing": "CuS, CuNbS₂ at 1.9 Å (the cut goes through a plane of Cu₂S₂, and leaves it partly filled, with CuS)", "on_the_relaxed_bare_face": "each element's outermost atom lies at a depth of 0.0 Å for S, 1.7 Å for Nb and 1.9 Å for Cu", "note": "The lattice lengths are the unstrained crystal's, and the bare levels the strained film's.", "hse06_gap_eV": 2.58, "r2scan_rvv10_gap_without_spin_orbit_coupling_eV": 1.81, "spin_orbit_coupling_included": true, "bare_ionisation_energy_eV": 7.47, "bare_electron_affinity_eV": 4.9}, "fit": "1 cell of Cu₃NbS₄(110) on 1 of Si₃Ge(112), with [001] along [1-10], in 42.4 Å² and 92 atoms; the film is strained by +0.7% and +0.4% in the plane and −0.3% along its normal", "values": {"valence_offset_eV": -1.37, "conduction_offset_eV": 0.39, "work_of_separation_J_per_m2": 0.89, "shortest_distance_across_A": 2.29, "interface_dipole_eV": 0.88, "alignment": "straddling (type I), with the lower conduction edge in Si₃Ge and the higher valence edge in Si₃Ge"}, "standard_errors": {}, "definitions": {"valence_offset_eV": "The film's valence edge less the substrate's.", "conduction_offset_eV": "The film's conduction edge less the substrate's.", "work_of_separation_J_per_m2": "The energy to part the interface into two relaxed slabs, with the film still strained.", "shortest_distance_across_A": "The shortest distance between an atom of the substrate and one of the film.", "interface_dipole_eV": "How far joining raises the film's levels against the substrate's, from where a common vacuum level puts them."}, "search": ["the learned potential PET-MAD, with D3's dispersion, relaxed 32 placings, and has a work of separation of 1.19 J/m² for this one, against its own bare slabs", "Si₃Ge ends, before relaxing and in one cell of its face, in Si₃Ge, Si₃Ge at 2.0 Å", "Cu₃NbS₄ ends, before relaxing and in one cell of its face, in CuS, CuNbS₂ at 1.9 Å (the cut goes through a plane of Cu₂S₂, and leaves it partly filled, with CuS)", "Si₃Ge's indices are on its ordered cell's axes, and its (112) is the (110) face of its parent diamond structure", "the far face of Si₃Ge, away from the interface, is capped with hydrogen, which the count of atoms includes"], "other_endings": [], "bonding": "shortest distance across 2.29 Å (Cu–Si, the film's atom first); contacts within 1.17 times their covalent radii and 0.7 Å of both atoms' shortest: Cu–Si 4.7 per nm² at 2.29–2.50 Å, S–Si 2.4 per nm² at 2.35 Å", "structure": {"cell_A": [[5.47, 0.0, 0.0], [0.0, 7.754, 0.0], [0.0, 0.0, 57.6]], "symbols": "Si Ge Si Si Si Ge Si Si Si Ge Si Si Si Ge Si Si Si Ge Si Si Si Ge Si Si Si Ge Si Si Si Ge Si Si Si Ge Si Si Si Ge Si Si Si Ge Si Si Si Ge Si Si H H H H Cu S Cu Nb S S S Cu Cu S Cu Nb S S S Cu Cu S Cu Nb S S S Cu Cu S Cu Nb S S S Cu Cu S Cu Nb S S S Cu", "substrate_atoms": 52, "positions_from_the_learned_potential_A": [[1.41, 3.8, 8.38], [2.72, 5.78, 8.4], [2.72, 1.87, 8.41], [1.35, 7.72, 8.42], [4.11, 1.85, 10.3], [0.01, 3.82, 10.31], [5.47, 7.69, 10.33], [4.1, 5.77, 10.34], [1.37, 7.66, 12.23], [2.73, 1.87, 12.25], [2.74, 5.75, 12.26], [1.37, 3.84, 12.28], [4.1, 5.72, 14.17], [0.0, 7.68, 14.19], [0.0, 3.8, 14.19], [4.1, 1.89, 14.21], [1.37, 3.79, 16.11], [2.74, 5.75, 16.13], [2.74, 1.88, 16.13], [1.37, 7.71, 16.15], [4.1, 1.86, 18.05], [0.0, 3.82, 18.07], [0.0, 7.7, 18.07], [4.1, 5.78, 18.09], [1.37, 7.69, 19.99], [2.74, 1.89, 20.0], [2.74, 5.77, 20.0], [1.37, 3.85, 20.02], [4.1, 5.76, 21.92], [0.0, 7.72, 21.94], [0.0, 3.84, 21.94], [4.1, 1.92, 21.96], [1.37, 3.83, 23.86], [2.74, 5.79, 23.88], [2.74, 1.91, 23.88], [1.37, 7.75, 23.9], [4.11, 1.87, 25.79], [0.0, 3.85, 25.83], [5.47, 7.71, 25.81], [4.08, 5.82, 25.87], [1.25, 7.68, 27.81], [2.71, 1.81, 27.72], [2.72, 5.83, 27.82], [1.48, 3.85, 27.75], [4.09, 5.86, 29.74], [0.2, 7.69, 30.01], [5.25, 3.91, 29.28], [4.2, 1.84, 29.6], [0.53, 3.8, 7.17], [3.62, 5.8, 7.16], [3.58, 1.84, 7.19], [0.48, 7.72, 7.2], [3.96, 4.26, 50.01], [2.74, 2.47, 50.44], [1.45, 2.2, 48.52], [4.19, 2.12, 48.63], [0.05, 4.07, 48.45], [0.1, 0.31, 48.57], [2.89, 2.08, 46.71], [4.25, 0.18, 46.67], [4.14, 4.02, 46.6], [2.86, 6.0, 46.61], [1.46, 6.01, 44.72], [4.19, 6.0, 44.72], [0.06, 0.13, 44.72], [0.07, 4.13, 44.72], [2.86, 6.0, 42.84], [4.19, 4.07, 42.8], [4.18, 0.18, 42.8], [2.86, 2.13, 42.77], [1.46, 2.13, 40.89], [4.19, 2.13, 40.88], [0.06, 4.01, 40.88], [0.07, 0.25, 40.89], [2.86, 2.13, 39.0], [4.19, 0.19, 38.96], [4.18, 4.06, 38.96], [2.86, 6.0, 38.93], [1.46, 6.01, 37.05], [4.19, 6.0, 37.05], [0.06, 0.13, 37.04], [0.07, 4.13, 37.05], [2.85, 6.01, 35.16], [4.17, 4.05, 35.14], [4.19, 0.21, 35.14], [2.87, 2.13, 35.09], [1.37, 2.14, 33.41], [4.16, 2.11, 33.17], [0.02, 4.03, 33.23], [0.05, 0.29, 33.25], [2.74, 2.33, 31.28], [4.19, 4.2, 31.36]], "relaxed_positions_A": [[1.41, 3.8, 8.38], [2.72, 5.78, 8.4], [2.72, 1.87, 8.41], [1.35, 7.72, 8.42], [4.11, 1.85, 10.3], [0.01, 3.82, 10.31], [5.47, 7.69, 10.33], [4.1, 5.77, 10.34], [1.37, 7.66, 12.23], [2.73, 1.87, 12.25], [2.74, 5.75, 12.26], [1.37, 3.84, 12.28], [4.1, 5.72, 14.17], [0.0, 7.68, 14.19], [0.0, 3.8, 14.19], [4.1, 1.89, 14.21], [1.37, 3.79, 16.11], [2.74, 5.75, 16.13], [2.74, 1.88, 16.13], [1.37, 7.71, 16.15], [4.1, 1.86, 18.05], [0.0, 3.82, 18.07], [0.0, 7.7, 18.07], [4.1, 5.78, 18.09], [1.37, 7.69, 19.99], [2.74, 1.89, 20.0], [2.74, 5.77, 20.0], [1.37, 3.85, 20.02], [4.1, 5.76, 21.92], [0.0, 7.72, 21.94], [0.0, 3.84, 21.94], [4.1, 1.92, 21.96], [1.37, 3.83, 23.86], [2.74, 5.79, 23.88], [2.74, 1.91, 23.88], [1.37, 7.75, 23.9], [4.12, 1.87, 25.79], [-0.01, 3.85, 25.83], [5.49, 7.71, 25.82], [4.09, 5.82, 25.87], [1.25, 7.67, 27.82], [2.72, 1.8, 27.72], [2.74, 5.82, 27.81], [1.48, 3.84, 27.76], [4.07, 5.9, 29.79], [0.26, 7.67, 30.04], [5.17, 3.94, 29.21], [4.25, 1.8, 29.58], [0.53, 3.8, 7.17], [3.62, 5.8, 7.16], [3.58, 1.84, 7.19], [0.48, 7.72, 7.2], [3.9, 4.26, 49.99], [2.69, 2.47, 50.42], [1.39, 2.2, 48.5], [4.13, 2.12, 48.6], [-0.0, 4.08, 48.43], [0.04, 0.31, 48.55], [2.83, 2.08, 46.69], [4.2, 0.18, 46.65], [4.09, 4.02, 46.58], [2.8, 6.0, 46.58], [1.4, 6.01, 44.7], [4.14, 6.01, 44.7], [0.0, 0.13, 44.7], [0.01, 4.13, 44.7], [2.8, 6.0, 42.82], [4.14, 4.07, 42.78], [4.13, 0.19, 42.78], [2.8, 2.13, 42.75], [1.4, 2.13, 40.86], [4.14, 2.13, 40.86], [0.0, 4.01, 40.86], [0.01, 0.25, 40.86], [2.8, 2.13, 38.98], [4.14, 0.19, 38.94], [4.13, 4.06, 38.94], [2.8, 6.01, 38.91], [1.4, 6.01, 37.02], [4.14, 6.01, 37.02], [0.0, 0.13, 37.02], [0.01, 4.13, 37.02], [2.8, 6.02, 35.14], [4.13, 4.06, 35.1], [4.14, 0.22, 35.12], [2.82, 2.14, 35.07], [1.31, 2.15, 33.39], [4.1, 2.11, 33.13], [-0.05, 4.04, 33.19], [0.0, 0.29, 33.26], [2.69, 2.39, 31.25], [4.02, 4.28, 31.4]], "largest_force_eV_per_A": 0.024}, "notes_on_the_results": {"warnings": ["Alone, the slab of Si₃Ge has states deep in its gap, as a face that isn't fully reconstructed does. Its bare levels, the dipole and the work may therefore be far from a real surface's, and so may the line-up where the crystals hardly bond.", "Cu₃NbS₄'s bare levels, and so the dipole, are those of its partly filled plane, and may be far from a real surface's. So may the line-up, where the crystals hardly bond.", "Alone, the slab of Cu₃NbS₄ has rearranged, moving an atom of Cu by 4.0 Å. Its bare levels are that slab's, and the work is measured against it.", "The joined cell is the search's own, and wasn't started again from the lower bare film, so it may not be the lowest. A lower one would have a higher work, and could have another line-up and dipole.", "The comparison with measurements had each search's own bare slabs and joined cell, so it doesn't test a work that is found this way."]}, "run_times": ["structure search with the learned potential PET-MAD and D3 (92 atoms): 161 s on 16 vCPUs (AMD EPYC).", "r²SCAN+rVV10 potentials and edges of a bulk crystal in our DFT code, 2 runs (4 to 8 atoms): 4 to 8 s each on 16 vCPUs (AMD EPYC, Intel Xeon).", "HSE06 band edges of a bulk crystal in our DFT code, 2 runs (4 to 8 atoms): 7 to 28 s each on 16 vCPUs (AMD EPYC).", "r²SCAN+rVV10 relaxation of a slab in our DFT code, 3 runs (40 to 92 atoms): 75 to 275 s each on 16 vCPUs (Intel Xeon).", "r²SCAN+rVV10 single point of a slab in our DFT code, 3 runs (40 to 92 atoms): 40 to 310 s each on 16 vCPUs (Intel Xeon).", "r²SCAN+rVV10 relaxation of the film that starts from the table's slab in our DFT code (40 atoms): 103 s on 16 vCPUs (Intel Xeon).", "r²SCAN+rVV10 single point of the film that starts from the table's slab in our DFT code (40 atoms): 38 s on 16 vCPUs (Intel Xeon).", "HSE06 band edges of Si₃Ge, at listed points and over the zone, in our DFT code (4 atoms): 11 s on 16 vCPUs (AMD EPYC).", "HSE06 band edges of Cu₃NbS₄, at listed points and over the zone, in our DFT code (8 atoms): 17 s on 16 vCPUs (AMD EPYC)."]}